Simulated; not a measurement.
{"formula": "Ca3Ni6IrB2", "space_group": "R-3m", "property": "orbital make-up of the electronic states", "method": {"name": "r²SCAN, with Löwdin's projections of the states", "program": "our DFT code", "known_error": "In our tests on 61 crystals, our DFT code and VASP agreed within 0.05 eV on a centre and 1 point on a share nine times in ten, but another choice of orbitals often changes a share by 10 to 60% of itself, and typically moves a centre by 0.1 eV, or by 0.3 for an early metal's d and 0.7 for a metal's p."}, "notes": ["Our DFT code projects the states on free atoms' orbitals, made orthogonal by Löwdin's method, and our own script averages over energy, so counts and shares are approximate.", "A shell's centre is the mean energy of the middle 80% of its filled states, over all its element's atoms, and its marks are the means around their 10% and 90% points. Its count includes its share of the bonds, so a formally empty shell has one too.", "Energies are from the Fermi level, and states are counted down to −12 eV, or −17 for B 2p. A shell may have gaps between its marks, so its centre is a mean and needn't be a level. Weight in a distant band can pull a mark far out, and the centre too.", "Densities of states are of both spins, and are converged to about 5%, except beside narrow peaks and in dips. Those at the Fermi level are averaged over about 0.1 eV, so beside a steep edge they take in its tail.", "The rest of the states lies in shells that aren't named, such as most elements' outer s, or in no orbital, as between the atoms. Most metals' empty p shells aren't projected on, so their neighbours' counts and shares take in part of that weight.", "The empty d shell of Ca is projected on for the shares, and not for the counts.", "The d shell of Ca is wide enough to take in part of the neighbours' states, so its weight at the Fermi level can be too high.", "These states are calculated without spin–orbit coupling, which would split Ir 5d."], "structure": {"cell": {"a": 5.105, "c": 21.521}, "sites": [["Ca", "3a", 0, 0, 0], ["Ca", "6c", 0, 0, 0.1459], ["Ni", "18h", 0.1613, 0.8387, 0.3965], ["Ir", "3b", 0, 0, 0.5], ["B", "6c", 0, 0, 0.33]], "relaxed_in": "r²SCAN", "starting_structure": "a guess, made by putting other elements into another crystal's structure, and relaxing or resizing it with learned potentials"}, "values": {"filled_shells": {"Ni 3d": {"electrons_per_atom": 8.9, "centre_eV": -1.94, "lower_mark_eV": -3.7, "upper_mark_eV": -0.8}, "Ir 5d": {"electrons_per_atom": 8.5, "centre_eV": -2.17, "lower_mark_eV": -3.4, "upper_mark_eV": -0.5}, "B 2p": {"electrons_per_atom": 2.8, "centre_eV": -4.17, "lower_mark_eV": -6.0, "upper_mark_eV": -1.4}}, "states_at_the_fermi_level_per_eV_per_atom": 0.54, "mean_states_per_eV_per_atom_in_ranges_from_the_fermi_level": {"−1.5 to 0 eV": 1.44, "−0.3 to 0 eV": 0.7, "0 to 0.3 eV": 0.27, "0 to 1.5 eV": 0.37}, "shares_at_the_fermi_level_percent": {"Ni 3d": 50, "Ir 5d": 12, "Ca 3d": 10, "B 2p": 9, "the rest": 19}, "states_at_the_fermi_level_per_eV_per_atom_of_its_element": {"Ca 3d": 0.22, "Ni 3d": 0.53, "Ir 5d": 0.79, "B 2p": 0.28}}, "ground_state": {"method": "r²SCAN", "program": "our DFT code", "energy_above_hull_meV_per_atom": 0, "magnetic_order": "none"}, "notes_on_the_results": {"notes": ["Within 1.5 eV of the Fermi level the density of states, per eV and atom and averaged over about 0.1 eV, is highest (2.61) at −1.05 eV. It stays above half of that from −2.68 to −0.88 eV, which reaches beyond those 1.5 eV. Within 1.5 eV of the Fermi level it is lowest (0.15) at +0.30 eV."]}, "run_times": {"this_property": ["Our DFT code, r²SCAN single point with density of states, 2 runs (12 atoms, 8×8×8 k-mesh, 15×15×15 k-mesh for the density of states): 32 to 33 s each on 16 vCPUs (AMD EPYC).", "Of these, the runs added for the analysis of the shells (methods run: r²SCAN) used 8.8 vCPU-minutes.", "Of these, the runs added for the analysis of the Fermi level (methods run: r²SCAN) used 8.5 vCPU-minutes.", "A calculation may also rest on runs that weren't added for it."]}}